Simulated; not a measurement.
{"subject": "Segregation of W to the (10-12)[1-210] symmetric tilt boundary of Ru (hcp)", "series": ["Guests at the (10-12)[1-210] symmetric tilt boundary of Ru (hcp), in which the guest changes", "W at the grain boundaries of Ru (hcp), in which the boundary changes", "W at the (10-12)[1-210] symmetric tilt boundary of hcp metals, in which the host changes"], "method": "Plane-wave PAW r²SCAN, at a cutoff of 450 eV, with no spin–orbit coupling, zero-point energy or entropy. The periodic cell has 128 sites and one guest for every 0.69 nm² of the boundary, 8.3 Å from its images. Its size is fixed, and its second boundary, whose atoms are held, is 12.7 Å away. The learned potential PET-MAD proposed forms at the boundary from 21 starts. r²SCAN relaxed 6 of those forms, mostly the likeliest to be lowest. The perfect crystal, in a cell of 96 sites, was searched likewise. The starts had the guest both on sites and in holes, and an atom that it replaces goes to the perfect crystal. A guest beside a vacancy wasn't tried, and a large one may lie lower there. Relaxations ran to 0.015 eV/Å, looser than the program's default, on 6 k-points with a Gaussian smearing of 0.25 eV. Each energy is a single point on 36 k-points, at a smearing of 0.15 eV, with a search for lower electronic states, extrapolated to no smearing. In those the program solves a few k-points and interpolates to the rest, which isn't its default, and the search's trials take a coarser mesh. The other cells' meshes are about as dense. The other methods are such single points on r²SCAN's lowest structures, scaled to their own volume of Ru: PBEsol (360 eV, lengths × 0.9954) and RPBE (360 eV, lengths × 1.0116). Neighbours are an element's atoms up to 1.25 times as far as its nearest. A segregation energy is a form's energy less that of the guest's lowest form in the perfect crystal, so a negative one means that the boundary binds it. Whether the guest would dissolve or precipitate isn't tested.", "known_errors": "In our tests on 14 cases in metals, twice the area moved the lowest segregation energy by 0.04 eV on average (6% of the mean size, and at most 0.20 eV), and the change in the work of separation by 0.05 eV on average (5% of the mean size, and at most 0.39 eV). Harder searches on other potentials found a form over 0.05 eV lower, in the bulk or at the boundary, in none of 40 random cases, and on the faces in 1 of 40.", "lab_check": "This sort missed its lab check, of segregation energies in metals. Differences between guests' enthalpies in one metal were off by 0.43 eV, or 139% of their measured size. The median of three of our higher-energy boundaries stood for a polycrystal. Ours is the lowest site's energy at 0 K, while a measurement is made hot, and averages over many sites.", "clean_boundary": {"method": "r²SCAN", "crystal": "hcp", "disorientation_deg": 84.59, "energy_J_m2": 0.97, "excess_volume_A": 0.09, "work_of_separation_J_m2": 5.69, "roomiest_hole_radius_A": 1.89, "roomiest_hole_radius_in_the_bulk_A": 1.89, "repeat_in_coincidence_cells": 1, "found_by": "A search of 2,447 trials on interatomic potentials, ranked by the learned PET-MAD, varied the grains' slide, the boundary's number of atoms and its repeat, at the crystal's composition. r²SCAN relaxed the lowest candidates, and this is the lowest of those that ended soundly, or the simplest that ties with it."}, "in_the_perfect_crystal": [{"form": "in place of Ru", "r²SCAN": {"site_without_the_guest": {"neighbours": "12 Ru at a mean 2.67 Å", "Voronoi_volume_A3": 13.5}, "guest_to_neighbours_A": {"Ru": [2.65, 2.65, 2.65, 2.65, 2.65, 2.65, 2.72, 2.72, 2.72, 2.72, 2.72, 2.72]}, "guest_Voronoi_volume_A3": 13.7, "largest_move_of_the_host_A": 0.02, "guest_Bader_charge_e": 0.91}}], "at_the_boundary": [{"form": "in place of Ru, on the plane (the roomiest site)", "such_places_per_nm2": 5.84, "r²SCAN": {"site_without_the_guest": {"neighbours": "13 Ru at a mean 2.79 Å", "Voronoi_volume_A3": 14.8}, "guest_to_neighbours_A": {"Ru": [2.59, 2.68, 2.69, 2.7, 2.7, 2.71, 2.71, 2.92, 2.92, 2.92, 2.92, 2.94, 2.94]}, "guest_Voronoi_volume_A3": 14.9, "largest_move_of_the_host_A": 0.04, "guest_Bader_charge_e": 0.88, "segregation_energy_eV": -0.2}}, {"form": "in place of Ru, 1.3 Å from the plane", "such_places_per_nm2": 11.68, "r²SCAN": {"site_without_the_guest": {"neighbours": "12 Ru at a mean 2.68 Å", "Voronoi_volume_A3": 13.6}, "guest_to_neighbours_A": {"Ru": [2.64, 2.64, 2.64, 2.67, 2.67, 2.67, 2.67, 2.72, 2.72, 2.73, 2.73, 2.86]}, "guest_Voronoi_volume_A3": 13.8, "largest_move_of_the_host_A": 0.04, "guest_Bader_charge_e": 0.89, "segregation_energy_eV": -0.14}}, {"form": "in place of Ru, 2.9 Å from the plane", "such_places_per_nm2": 11.68, "r²SCAN": {"site_without_the_guest": {"neighbours": "12 Ru at a mean 2.68 Å", "Voronoi_volume_A3": 13.6}, "guest_to_neighbours_A": {"Ru": [2.6, 2.6, 2.64, 2.65, 2.65, 2.66, 2.66, 2.73, 2.73, 2.76, 2.76, 2.93]}, "guest_Voronoi_volume_A3": 13.8, "largest_move_of_the_host_A": 0.03, "guest_Bader_charge_e": 0.9, "segregation_energy_eV": -0.1}}, {"form": "in place of Ru, 3.4 Å from the plane", "such_places_per_nm2": 11.68, "r²SCAN": {"site_without_the_guest": {"neighbours": "12 Ru at a mean 2.68 Å", "Voronoi_volume_A3": 13.6}, "guest_to_neighbours_A": {"Ru": [2.64, 2.66, 2.66, 2.66, 2.68, 2.68, 2.71, 2.72, 2.72, 2.72, 2.74, 2.74]}, "guest_Voronoi_volume_A3": 13.8, "largest_move_of_the_host_A": 0.04, "guest_Bader_charge_e": 0.91, "segregation_energy_eV": -0.07}}, {"form": "in place of Ru, 1.9 Å from the plane", "such_places_per_nm2": 11.68, "r²SCAN": {"site_without_the_guest": {"neighbours": "12 Ru at a mean 2.69 Å", "Voronoi_volume_A3": 13.6}, "guest_to_neighbours_A": {"Ru": [2.54, 2.54, 2.6, 2.6, 2.61, 2.7, 2.7, 2.72, 2.72, 2.84, 2.91, 2.91]}, "guest_Voronoi_volume_A3": 13.8, "largest_move_of_the_host_A": 0.04, "guest_Bader_charge_e": 0.9, "segregation_energy_eV": -0.05}}, {"form": "in place of Ru, on the plane (the tightest site)", "such_places_per_nm2": 5.84, "r²SCAN": {"site_without_the_guest": {"neighbours": "11 Ru at a mean 2.61 Å", "Voronoi_volume_A3": 12.9}, "guest_to_neighbours_A": {"Ru": [2.54, 2.54, 2.54, 2.54, 2.6, 2.65, 2.65, 2.65, 2.65, 2.76, 2.76]}, "guest_Voronoi_volume_A3": 13.2, "largest_move_of_the_host_A": 0.06, "guest_Bader_charge_e": 0.9, "segregation_energy_eV": -0.02}}], "lowest_form": {"segregation_energy_eV": {"r²SCAN": -0.2, "PBEsol": -0.25, "RPBE": -0.17}, "agreement": "The methods agree on the sign. In r²SCAN, PBEsol and RPBE the boundary binds the guest. They span 0.08 eV, or 32% of the largest."}, "cohesion": {"method": "The cell is parted at the weakest cut that was found for the clean boundary (others may be as weak) by 13 Å of vacuum, with a dipole correction, and relaxed. The change in the work of separation is the guest's energy on the faces less that in its lowest form at the boundary (Rice and Wang's measure), so a positive one strengthens it and a negative one embrittles it. This is ideal brittle parting, with no plasticity, and it matters only as far as the guest gathers there. r²SCAN relaxed 3 of the potential's forms on the faces.", "lab_check": "This sort passed its lab check, of the sign of a guest's effect on cohesion in metals. Most of those measurements are loose, and the size of the change is unchecked.", "with_the_guest_in_its_lowest_form_on_or_just_under_either_face": {"form": "in place of Ru, 2.4 Å beneath the outermost plane of a face", "r²SCAN": {"site_without_the_guest": {"neighbours": "12 Ru at a mean 2.65 Å", "Voronoi_volume_A3": 13.1}, "guest_to_neighbours_A": {"Ru": [2.48, 2.62, 2.62, 2.65, 2.65, 2.69, 2.7, 2.7, 2.71, 2.71, 2.74, 2.74]}, "guest_Voronoi_volume_A3": 13.4, "largest_move_of_the_host_A": 0.05, "guest_Bader_charge_e": 1.02, "change_in_work_function_eV": 0.03, "segregation_energy_eV": -0.37}, "change_in_work_of_separation_eV_per_guest": {"r²SCAN": -0.17, "PBEsol": -0.09, "RPBE": -0.16}, "at_this_coverage": {"r²SCAN": {"J_m2": -0.04, "percent_of_the_clean_work": -0.7}}, "agreement": "The methods agree on the sign. In r²SCAN, PBEsol and RPBE it lowers the work of separation of the boundary. They span 0.08 eV, or 47% of the largest."}, "with_the_guest_left_where_that_cut_finds_it": "That cut misses the guest, which stays 1.4 Å under a face."}, "structure": {"about": "The lowest form at the boundary, relaxed in r²SCAN, in Å, from the guest outwards. The boundary is normal to z.", "cell": [[5.408, 6.333, 0.0], [-5.408, 6.333, 0.0], [0.0, 0.0, 25.388]], "atoms": "W 0.00 0.00 0.00; Ru 0.00 -2.59 0.00; Ru 2.68 -0.01 0.00; Ru -2.69 -0.01 0.00; Ru 1.36 1.92 1.33; Ru 1.36 1.92 -1.33; Ru -1.36 1.92 1.33; Ru -1.36 1.92 -1.33; Ru 1.35 -1.70 -1.95; Ru 1.36 -1.70 1.95; Ru -1.36 -1.70 -1.95; Ru -1.36 -1.69 1.95; Ru 0.00 0.29 -2.92; Ru 0.00 0.29 2.92; Ru 2.70 -2.59 0.00; Ru -2.70 -2.59 0.00; Ru 0.00 3.75 0.00; Ru 2.70 0.30 -2.92; Ru 2.70 0.30 2.93; Ru -2.71 0.30 -2.92; Ru -2.71 0.30 2.93; Ru 0.00 2.87 -3.44; Ru 0.00 2.87 3.44; Ru 1.35 -4.44 -1.31; Ru -1.36 -4.44 -1.31; Ru 1.35 -4.44 1.31; Ru -1.36 -4.44 1.31; Ru 0.00 -3.45 3.44; Ru 0.00 -3.46 -3.44; Ru 1.35 -1.46 -4.53; Ru 1.35 -1.46 4.53; Ru -1.35 -1.46 -4.53; Ru -1.35 -1.46 4.53; Ru 1.35 4.64 -1.95; Ru -1.36 4.64 -1.95; Ru 1.35 4.64 1.95; Ru -1.36 4.64 1.95; Ru 2.70 2.88 3.46; Ru 2.70 2.88 -3.46; Ru -2.71 2.88 -3.46; Ru -2.71 2.88 3.46; Ru 1.35 1.13 -5.03; Ru -1.36 1.13 -5.03; Ru 1.35 1.13 5.03; Ru -1.36 1.13 5.03; Ru 5.41 0.00 0.00; Ru 4.05 -1.46 -4.53; Ru 4.05 -1.46 4.53; Ru -4.06 -1.46 -4.53; Ru -4.06 -1.46 4.53; Ru 4.05 1.13 -5.02; Ru 4.05 1.13 5.03; Ru -4.06 1.13 -5.02; Ru -4.06 1.13 5.03; Ru 0.00 -0.59 -6.62; Ru 0.00 -0.59 6.62; Ru 0.00 -6.04 -2.92; Ru 0.00 -6.03 2.92; Ru 0.00 3.14 -6.07; Ru 0.00 3.14 6.08; Ru 0.00 -3.19 -6.07; Ru 0.00 -3.19 6.08; Ru 2.70 -0.59 -6.62; Ru 2.70 -0.59 6.62; Ru -2.71 -0.59 -6.62; Ru -2.71 -0.59 6.62; Ru 2.70 3.14 -6.07; Ru 2.70 3.14 6.08; Ru -2.71 3.14 -6.07; Ru -2.71 3.14 6.08; Ru 1.35 1.42 -7.67; Ru 1.35 1.42 7.67; Ru -1.36 1.42 -7.67; Ru -1.36 1.42 7.67; Ru 1.35 -2.32 -8.16; Ru 1.35 -2.32 8.16; Ru -1.36 -2.32 -8.16; Ru -1.36 -2.32 8.16; Ru 0.00 5.74 -6.62; Ru 0.00 5.74 6.62; Ru 4.05 1.42 -7.67; Ru 4.05 1.42 7.67; Ru -4.06 1.42 -7.67; Ru -4.06 1.42 7.67; Ru 1.35 4.01 -8.16; Ru 1.35 4.01 8.16; Ru -1.36 4.01 -8.16; Ru -1.36 4.01 8.16; Ru 0.00 -0.33 -9.25; Ru 0.00 -0.33 9.25; Ru 2.70 -0.33 -9.25; Ru 2.70 -0.33 9.25; Ru -2.71 -0.33 -9.25; Ru -2.71 -0.33 9.25; Ru -0.01 2.25 9.77; Ru 0.00 2.25 -9.77; Ru 2.70 2.25 9.77; Ru 2.70 2.25 -9.77; Ru -2.71 2.25 9.77; Ru -2.71 2.25 -9.77; Ru 0.00 -4.08 9.77; Ru -0.01 -4.08 -9.77; Ru 1.35 -2.09 -10.74; Ru -1.36 -2.09 -10.74; Ru 1.35 -2.09 10.74; Ru 0.00 6.00 -9.25; Ru -1.36 -2.09 10.74; Ru 0.00 6.00 9.25; Ru 1.35 0.64 -11.38; Ru -1.36 0.64 -11.38; Ru 1.35 0.64 11.39; Ru -1.36 0.64 11.39; Ru 1.35 4.25 -10.74; Ru -1.36 4.25 -10.74; Ru 1.35 4.25 10.74; Ru -1.36 4.25 10.74; Ru 4.05 0.64 -11.38; Ru 4.05 0.64 11.39; Ru -4.06 0.64 -11.38; Ru -4.06 0.64 11.39; Ru -0.01 -1.21 -12.69; Ru -0.01 2.54 -12.69; Ru 2.70 -1.21 -12.69; Ru -2.71 -1.21 -12.69; Ru 2.70 2.53 -12.69; Ru -2.71 2.54 -12.69; Ru -0.01 -3.80 -12.69; Ru -0.01 5.13 -12.69"}, "run_times": ["relaxations with the learned potential PET-MAD, which propose the guest's sites, 3 runs (96 to 128 atoms): 101 to 238 s each on 16 vCPUs (AMD EPYC, Intel Xeon).", "r²SCAN relaxation, 13 runs (96 to 128 atoms): 79 to 957 s each on 8 vCPUs (AMD EPYC).", "r²SCAN single point, with a search for lower electronic states, in the DFT code, 2 runs (96 atoms): 659 to 1,016 s each on 8 vCPUs (AMD EPYC).", "PBEsol stresses of the perfect crystal, for its lattice, in the DFT code (2 atoms): 13 s on 16 vCPUs (AMD EPYC).", "PBEsol single point, with a search for lower electronic states, in the DFT code, 2 runs (96 atoms): 295 to 507 s each on 8 vCPUs (AMD EPYC).", "RPBE stresses of the perfect crystal, for its lattice, in the DFT code (2 atoms): 13 s on 16 vCPUs (AMD EPYC).", "RPBE single point, with a search for lower electronic states, in the DFT code, 2 runs (96 atoms): 255 to 516 s each on 8 vCPUs (AMD EPYC).", "r²SCAN single point, with a search for lower electronic states, in the DFT code (128 atoms): 493 s on 16 vCPUs (AMD EPYC).", "r²SCAN single point, with a search for lower electronic states, in the DFT code, 8 runs (128 atoms): 41 to 62 s each on one H200.", "PBEsol single point, with a search for lower electronic states, in the DFT code (128 atoms): 21 s on one H100.", "PBEsol single point, with a search for lower electronic states, in the DFT code, 4 runs (128 atoms): 20 to 27 s each on one H200.", "RPBE single point, with a search for lower electronic states, in the DFT code, 5 runs (128 atoms): 20 to 70 s each on one H200.", "r²SCAN relaxation, 3 runs (128 atoms): 16 to 23 s each on one H200.", "r²SCAN relaxation (128 atoms): 19 s on one H100.", "r²SCAN single point, with a search for lower electronic states, in the DFT code (128 atoms): 72 s on one H100."]}